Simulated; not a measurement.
{"reaction": "RuCl2(CO)2 + HI → RuHCl2I(CO)2", "what": "Oxidative addition in the gas: the metal inserts into the I–H bond of HI.", "about": "One reaction of two uncharged molecules in the gas. The first is a precursor for atomic layer or chemical vapour deposition, a fragment of one or the product of its earlier exchanges, and the other a co-reactant, etchant, by-product or radical that it may meet. Such reactions run where doses overlap, and are only analogues of those on a surface. The reaction was listed by rule, so the same pair may react faster in another way, and its molecules may never have been made. Each is taken as a monomer, though some, such as BH3 and many of Al's, dimerise. Formulas show which atoms are joined, and no multiple bonds.", "method": {"program": "PySCF 2.15.1, in Gaussian basis sets with density fitting. Elements beyond Kr have scalar-relativistic core potentials, and lighter ones no relativity.", "search": "The learned potential OrbMol-v2 searched each molecule's shapes, conformers and spins. It sought the path from random guesses with the bonds half made, and by drawing the free molecules together, and followed each saddle down on both sides. Isomers of one complex are taken to interconvert freely.", "structures": "The lowest few forms of each molecule and the lowest path's saddles were relaxed in ωB97X-D3(BJ), in def2-TZVP with def2-SVP on C and H. So were that path's intermediates, and the reactants' complex and the deepest one where the potential binds them by over 34 kJ/mol, in one whole spin. That functional also gave the harmonic vibrations (by finite differences), the dipoles, the Mayer bond orders and the Hirshfeld charges, whose free atoms are spherical, spin-restricted Hartree–Fock ones.", "energies": "Single points on those structures in def2-TZVPD, with no counterpoise correction. ωB97M-V is the main method, and each molecule has the spin that is lowest in it. Open shells are unrestricted, and so is a singlet saddle, pair's complex or molecule with a partly filled d shell, where ωB97X-D3(BJ) finds that lower. Those states were tested for stability only in that functional, from which the others start. The d⁰ molecules of Cr, Ru and Os were tested too, unless a doubt says otherwise, but are taken as open shells only where all four functionals prefer that by 8 kJ/mol or more, since exact exchange favours it. Other singlet molecules are restricted and untested. r²SCAN has no exact exchange, and usually puts barriers too low. Spin–orbit coupling is left out, but for the levels of free O, OH and halogen atoms, which are from separate first-order PBE0 runs in our DFT code.", "CCSD(T)": "On restricted Hartree–Fock orbitals with a frozen core, in def2-TZVPP, plus MP2's change on going to def2-QZVPP. It isn't extrapolated to a complete basis. Transition metals' outer s and p shells, and the d shells of Ga to Br and In to I, are correlated in these valence bases with no counterpoise correction, which overbinds their saddles and complexes (by up to 26 kJ/mol, or 39%, in a few tests in MP2).", "thermal_terms": "Ideal gases at 1 bar, of rigid rotors with unscaled harmonic vibrations, each in one conformer. The entropy of modes under about 100 cm⁻¹ is damped by Grimme's formula. All the methods share these terms.", "rates": "Transition-state theory from the free reactants over each saddle, with Eckart's tunnelling. That is in series with their meeting, as hard spheres 5 Å across, and with the products' parting, by detailed balance with such a meeting (or for a single product, with its falling apart at kT/h). They're forward rates, in the limit of high pressure, with any complex in a steady state. An error of 10 kJ/mol changes one eightfold at 300 °C. The shared entropies' error can be tenfold too, and isn't in the spread."}, "known_errors": ["Against measurements on small molecules, ωB97M-V missed three of our five marks. Its reaction enthalpies are off by 7 kJ/mol on average (8%) in 27 cases with no transition metal, which passed, and by 20 (24%) in 14 with one, which missed. Its 16 rates of abstraction are off threefold on average, which passed. Its 12 other rates are off twentyfold, and their changes between like cases by 106%, which missed. The worst are its only two of transition metals: Ti(NMe2)4 with NH3 is ten million times too slow, for no known reason, and Fe(CO)4 with H2, which changes spin, 20,000 times too fast. Its 20 activation energies are off by 7 kJ/mol (42%), which missed. In that order CCSD(T), which lacks that Ti case, is off by 6%, 16%, elevenfold, eightfold and 21%. Four more cases have no calculated rate. Nearly all the rates are of silanes and germanes, and none is of Mo, W, Ru, Rh or Ir, nor of an exchange between centres, a silylation, an addition to an oxo or a transfer of O.", "In 47 random cases with a rate, most of them small, a separate search from other random starts gave one over ten times higher in 1 (2%), by 300,000 times, and over ten times lower in 2.", "DFT refines only the potential's lowest saddle for a stage, unless that fails. "], "molecules": {"RuCl2(CO)2": {"spin": "singlet", "charges_e": ["Ru +0.47"], "dipole_D": 1.13, "symmetry_number": 2}, "HI": {"spin": "singlet", "reacting_bonds": ["I–H 1.61 Å, order 0.99"], "charges_e": ["I -0.06"], "dipole_D": 0.51, "symmetry_number": 1}, "RuHCl2I(CO)2": {"search": "This form is from a further search, which started from a like molecule's form. It's 4 kJ/mol under the first search's in ωB97M-V, from which the path was sought.", "spin": "singlet", "other_spins_over_it_kJ_mol": {"triplet": {"ωB97M-V": 28.1, "PW6B95-D3(BJ)": 36.8, "PBE0-D3(BJ)": 44.0, "r²SCAN-D4": 55.0}}, "reacting_bonds": ["Ru–I 2.63 Å, order 1.02", "Ru–H 1.55 Å, order 0.85"], "charges_e": ["Ru +0.36"], "dipole_D": 4.55, "symmetry_number": 1}}, "the_parted_bond_in_the_product": "I–H 3.84 Å, order 0.00", "reaction_enthalpy_at_298_K_kJ_mol": {"ωB97M-V": 9.8, "PW6B95-D3(BJ)": 7.3, "PBE0-D3(BJ)": 4.9, "r²SCAN-D4": -3.7, "CCSD(T)": -12.0, "range": "21.8 kJ/mol, of values near zero", "signs": "differ"}, "of_which_zero_point_kJ_mol": 9.5, "reaction_entropy_at_298_K_J_mol_K": -142.8, "ωB97M-V_reaction_free_energy_at_1_bar_kJ_mol": {"100 °C": 63.3, "200 °C": 77.9, "300 °C": 92.3, "400 °C": 106.7}, "paths": [{"whole_spin": "singlet", "tries": 192, "path": "The lowest found. A lower one may exist.", "stages": [{"saddle_between": "the reactants' complex and an intermediate with both the old and the new bonds, by descents in DFT", "imaginary_mode_cm-1": "738i", "enthalpy_over_the_free_reactants_at_298_K_kJ_mol": {"ωB97M-V": 50.9, "PW6B95-D3(BJ)": 55.9, "PBE0-D3(BJ)": 68.0, "r²SCAN-D4": 81.2, "CCSD(T)": 55.2, "range": "30.3 kJ/mol, 49% of their mean size", "signs": "agree"}, "of_which_zero_point_kJ_mol": 0.1, "entropy_at_298_K_J_mol_K": -133.9, "parting": ["I–H 1.64 Å, order 0.84"], "forming": ["Ru–I 2.78 Å, order 0.57", "Ru–H 2.25 Å, order 0.12"], "charge_on_the_first_reactants_atoms_e": -0.17, "structure_Å": "Ru 0.00 0.00 0.00; C 1.61 1.05 -0.42; O 2.53 1.63 -0.74; C -1.57 -1.17 0.22; O -2.46 -1.86 0.28; Cl 1.33 -1.77 0.49; Cl -0.41 -0.06 -2.26; I -1.60 2.27 -0.10; H -0.90 1.65 1.25"}, {"no_saddle_in_DFT": "The potential has one between an intermediate with both the old and the new bonds and the product. DFT converged one from it, but its descents didn't reach those minima.", "electronic_energy_of_the_potentials_saddle_over_the_free_reactants_kJ_mol": {"ωB97M-V": 32.0, "PW6B95-D3(BJ)": 32.8, "PBE0-D3(BJ)": 37.6, "r²SCAN-D4": 34.5, "range": "5.6 kJ/mol, 16% of their mean size", "signs": "agree"}}], "lowest_complexes_found": [{"what": "the reactants' complex", "enthalpy_over_the_free_reactants_at_298_K_kJ_mol": {"ωB97M-V": -69.5, "PW6B95-D3(BJ)": -66.3, "PBE0-D3(BJ)": -66.1, "r²SCAN-D4": -55.3, "range": "14.2 kJ/mol, 22% of their mean size", "signs": "agree"}, "entropy_at_298_K_J_mol_K": -133.9, "parting": ["I–H 1.62 Å, order 0.95"], "forming": ["Ru–I 2.68 Å, order 0.53", "Ru–H 3.33 Å, order 0.00"], "charge_on_the_first_reactants_atoms_e": -0.26}]}], "rates": {"°C": [100, 200, 300, 400], "log10_rate_constant_cm3_per_molecule_and_s": {"ωB97M-V": [-20.4, -18.8, -17.8, -17.0], "PW6B95-D3(BJ)": [-21.1, -19.4, -18.2, -17.4], "PBE0-D3(BJ)": [-22.8, -20.7, -19.3, -18.3], "r²SCAN-D4": [-24.7, -22.2, -20.5, -19.3], "CCSD(T)": [-21.0, -19.3, -18.2, -17.3], "range": [4.3, 3.4, 2.7, 2.3]}, "ωB97M-V_log10_chance_per_collision": [-10.8, -9.3, -8.3, -7.5], "ωB97M-V_limited_at_300_°C_by": "a saddle", "ωB97M-V_tunnelling_factor_at_the_highest_saddle": [1.4, 1.3, 1.2, 1.1]}, "doubts": ["A single product has to lose its energy in collisions, so at a reactor's low pressure the rate can be far lower, or the product may fall apart in another way.", "Some of these results are doubtful; see the notes after them."], "notes_on_the_results": {"doubts": ["A stage of the singlet path has no saddle in DFT, and its rate takes that stage to be no bottleneck."]}, "run_times": ["search over shapes, conformers and spins, with the learned potential OrbMol-v2, 3 runs (2 to 9 atoms): 7 to 55 s each on 4 vCPUs (Intel Xeon).", "ωB97X-D3(BJ) relaxations and vibrations, and single points in four functionals, in PySCF, 3 runs (7 to 9 atoms): 1,121 to 4,691 s each on 16 vCPUs (AMD EPYC, Intel Xeon).", "ωB97X-D3(BJ) relaxations and vibrations, and single points in four functionals, in PySCF (2 atoms): 11 s on 4 vCPUs (AMD EPYC).", "search for a reaction's path, with the learned potential OrbMol-v2, 2 runs (9 atoms): 161 to 361 s each on 16 vCPUs (AMD EPYC).", "ωB97X-D3(BJ) saddle search and vibrations, and single points in four functionals, in PySCF, 2 runs (9 atoms): 2,124 to 3,131 s each on 8 vCPUs (AMD EPYC).", "ωB97X-D3(BJ) relaxation of a complex, its vibrations, and single points in four functionals, in PySCF, 2 runs (9 atoms): 851 to 1,262 s each on 8 vCPUs (AMD EPYC).", "CCSD(T) in a triple-zeta basis, and MP2 in that and a quadruple-zeta one, in PySCF, 3 runs (7 to 9 atoms): 521 to 3,313 s each on 16 vCPUs (AMD EPYC, Intel Xeon).", "CCSD(T) in a triple-zeta basis, and MP2 in that and a quadruple-zeta one, in PySCF (2 atoms): 5 s on 4 vCPUs (AMD EPYC)."]}